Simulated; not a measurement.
{"series": "Cr in place of Cu at the dislocations of Cu", "what_changes": "the dislocation", "about": "These values are gathered from the members' own records, and the series may have further members that aren't given here. A pair of members is compared in the methods that have both. The methods disagree on it if two put it in opposite orders, each by more than any stated margin, and it's otherwise too close to tell if one is within that margin. Signs are counted likewise. A percentage is null where the mean size is within the margin. Agreement between methods doesn't show that they're right.", "quantities": [{"quantity": "the binding energy at the best place found, in eV (positive for attraction)", "methods_and_checks": ["Plane-wave PAW DFT, on periodic arrays of dislocations 1 to 4 nm apart. PBEsol relaxed the structures, or RPBE those of Fe, Co and Ni, and the other methods are single points. This kind of calculation narrowly missed its check against measurements. r²SCAN gave 9 of 13 bindings within a factor of 1.5 (median error 18%), while H in Al, N in Fe, O in Ta and Ag in Al were 36 to 70% too weak. Differences between like cases had 13 of 16 signs right, but a median error of 53%, where 50% was allowed. That covers only the hosts Al, Fe, Ni, Cu, Ag, Ta and W."], "members": [{"member": "1/2⟨110⟩ 60° dislocation", "PBEsol": 0.14, "r²SCAN": 0.2, "RPBE": 0.14}, {"member": "1/2⟨110⟩ edge dislocation", "PBEsol": 0.13, "RPBE": 0.12}]}]}